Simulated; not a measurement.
{"property": "how strain changes a point defect's energies", "host": "zinc-blende GaAs", "formula": "GaAs", "defect": "Hf on a site of Ga", "symbol": "Hf_Ga", "method": "Plane-wave PAW DFT, in a supercell of 256 sites with one k-point away from Γ, Gaussian smearing of 0.01 eV and no symmetry, at 0 K and without vibrations, dispersion or spin–orbit coupling. Each charge starts from its own lowest site, structure and spin, which a search of many sites, rebonded shapes and random moves had found in r²SCAN and HSE06, without strain. HSE06 relaxed the atoms to 0.005 eV/Å without strain, and to 0.01 at each strain of the series. DD-r²SCAN and r²SCAN each moved the atoms again, without strain. Each method has its own lattice and elastic constants, and its cutoff's middle is 390 eV in HSE06, 450 eV in DD-r²SCAN and 450 eV in r²SCAN. DD-r²SCAN is a dielectric-dependent global hybrid on r²SCAN, whose 8.6% of exact exchange is the inverse of r²SCAN's optical permittivity. G₀W₀ gives only the slope of the host's gap, on r²SCAN's orbitals and lattice and among 6×6×6 k-points, and warned that its gap or screening isn't converged. Each relaxed cell was searched for lower electronic states, with an open shell's net spin held. A strained one starts from the unstrained structure and magnetic order, so another form may come lower under strain. Dipoles come from the stress less the perfect supercell's, averaged over the defect's own symmetry. Charged formation energies have Kumagai and Oba's correction, with r²SCAN's static permittivity and its slope in the strain. Their dipoles take the band edge's own slope, in place of the program's estimated offset.", "known_error": "Against measurements, and as a share of their mean size, HSE06 missed the volumes of 12 dopants in Si, Ge, GaAs and diamond by 20% on average, the pressure shifts of 16 levels in Si, Ge, GaAs and InP by 19%, and the traceless dipoles of 6 defects in Si and diamond by 26%, with every clear sign right. Most of those levels' shifts are largely the band's own. No other host was checked, and so no oxide or nitride.", "definitions": "Strain and stress are positive in tension. The conventional cell's a lies along x and its b in the plane of x and y, and tensors are listed as xx, yy, zz, yz, xz and xy. The elastic dipole is minus the formation energy's slope in the strain, with the atoms' chemical potentials fixed. The relaxation volume is that energy's slope in the pressure, where 1 Å³ is 6.24 meV/GPa. It's the crystal's change of volume at a fixed number of sites. An atom's listed neighbours are only its nearest, and may leave out bonds that are over about a tenth longer. A charged defect's values depend on where its electrons go, and have the Fermi level tied to the valence band's top unless they name the conduction band. Where a strain splits either edge, dipoles and slopes take its mean, while the series takes the highest valence state and the lowest conduction one. Under biaxial strain the crystal is a film on the named plane with a free face, and under uniaxial stress a bar along the named direction with free sides, both by linear elasticity. Planes or directions that are alike in HSE06 are listed apart where another method tells them apart. They may be alike only by chance. Otherwise that method's state has less symmetry, or a slight distortion was averaged away in HSE06, and then which of them is singled out is arbitrary. Slopes are for the printed orientation under each equivalent plane or direction. The series takes at each sign the one that lowers the energy most, as if the defect could turn. Each charge is oriented and turned by itself, so the difference of two charges' printed slopes needn't be a level's.", "notes": [], "host_crystal": {"space_group": "F-43m", "a_b_c_Å": {"HSE06": [5.684, 5.684, 5.684], "DD-r²SCAN": [5.658, 5.658, 5.658], "r²SCAN": [5.668, 5.668, 5.668]}, "volume_per_atom_Å3": {"HSE06": 22.95, "DD-r²SCAN": 22.64, "r²SCAN": 22.76}, "bulk_modulus_GPa": {"HSE06": 72, "DD-r²SCAN": 75, "r²SCAN": 72}, "elastic_constants_in_HSE06_GPa": {"C11": 117, "C12": 50, "C44": 60}, "band_gap_eV": {"HSE06": 1.28, "DD-r²SCAN": 1.4, "r²SCAN": 0.96}, "gap_under_pressure_meV_per_GPa": {"HSE06": 117.0, "DD-r²SCAN": 113.9, "r²SCAN": 110.7, "G₀W₀": 123.9}, "dipole_to_add_per_unit_charge_for_the_conduction_band_in_HSE06_eV": [8.4, 8.4, 8.4, 0.0, 0.0, 0.0]}, "states": [{"charge": 1, "net_spin_μB": 0, "structure_in_HSE06": {"point_group_within_0.04_Å": "-43m", "in_words": "One Hf has 4 As at 2.58 Å, and lies on a site of Ga, which in the perfect crystal has 4 neighbours at a mean 2.46 Å.", "nearest_atoms_Å": ["Hf 0.00 0.00 0.00", "As 1.49 1.49 -1.49", "As 1.49 -1.49 1.49", "As -1.49 -1.49 -1.49", "As -1.49 1.49 1.49"]}, "Bader_charges_and_volumes_in_HSE06": "Hf +1.87 e and 17.3 Å³; the perfect host's As -0.82 e and 29.4 Å³; the perfect host's Ga +0.82 e and 16.5 Å³", "elastic_dipole_eV": {"HSE06": [6.1, 6.1, 6.1, 0.0, 0.0, 0.0], "DD-r²SCAN": [6.3, 6.3, 6.3, 0.0, 0.0, 0.0], "r²SCAN": [6.1, 6.1, 6.1, 0.0, 0.0, 0.0]}, "relaxation_volume_Å3": {"HSE06": 13.5, "DD-r²SCAN": 13.6, "r²SCAN": 13.6}, "relaxation_volume_with_the_Fermi_level_at_the_conduction_band_Å3": {"HSE06": 32.3, "DD-r²SCAN": 31.8, "r²SCAN": 31.3}, "slopes_of_the_formation_energy": {"meV_per_%_of_biaxial_strain": {"(0 0 1), (0 1 0), (1 0 0)": {"HSE06": -70, "DD-r²SCAN": -73, "r²SCAN": -70}}, "meV_per_%_of_strain_under_uniaxial_stress": {"[1 1 0], [1 -1 0], [1 0 -1], [0 1 1], [0 1 -1], [1 0 1]": {"HSE06": -34, "DD-r²SCAN": -36, "r²SCAN": -35}}}}, {"charge": 0, "net_spin_μB": 1, "structure_in_HSE06": {"point_group_within_0.04_Å": "-42m", "in_words": "One Hf has 4 As at 2.59 Å, and lies on a site of Ga, which in the perfect crystal has 4 neighbours at a mean 2.46 Å. The largest moments, in μB, are 0.59 on Hf.", "nearest_atoms_Å": ["Hf 0.00 0.00 0.00", "As -1.49 -1.49 -1.51", "As 1.49 1.49 -1.51", "As 1.49 -1.49 1.51", "As -1.49 1.49 1.51"]}, "Bader_charges_and_volumes_in_HSE06": "Hf +1.67 e and 18.6 Å³", "elastic_dipole_eV": {"HSE06": [4.8, 4.8, 7.3, 0.0, 0.0, 0.0], "DD-r²SCAN": [6.9, 3.9, 6.9, 0.0, 0.0, 0.0], "r²SCAN": [6.6, 3.6, 6.6, 0.0, 0.0, 0.0]}, "relaxation_volume_Å3": {"HSE06": 12.5, "DD-r²SCAN": 12.6, "r²SCAN": 12.4}, "slopes_of_the_formation_energy": {"meV_per_%_of_biaxial_strain": {"(0 0 1)": {"HSE06": -35, "DD-r²SCAN": -49, "r²SCAN": -46}, "(0 1 0)": {"HSE06": -80, "DD-r²SCAN": -104, "r²SCAN": -101}, "(1 0 0)": {"HSE06": -80, "DD-r²SCAN": -49, "r²SCAN": -46}}, "meV_per_%_of_strain_under_uniaxial_stress": {"[1 1 0], [1 -1 0]": {"HSE06": -17, "DD-r²SCAN": -24, "r²SCAN": -23}, "[1 0 -1], [1 0 1]": {"HSE06": -39, "DD-r²SCAN": -51, "r²SCAN": -50}, "[0 1 1], [0 1 -1]": {"HSE06": -39, "DD-r²SCAN": -24, "r²SCAN": -23}}}}], "levels": [{"transition": "(+1/0)", "notes": ["In HSE06 and r²SCAN it lies outside the gap."], "above_the_valence_band_eV": {"HSE06": 1.29, "DD-r²SCAN": 1.27, "r²SCAN": 1.08}, "growth_of_its_distance_from_the_valence_band_meV_per_GPa": {"HSE06": -6, "DD-r²SCAN": -6, "r²SCAN": -7}, "growth_of_its_distance_from_the_conduction_band_meV_per_GPa": {"HSE06": 123, "DD-r²SCAN": 120, "r²SCAN": 118}}], "agreement_of_the_methods": "Each of the defect's volumes and slopes has 3 methods. Of the 13 that aren't close to zero, they agree on every sign, and their range is a median 19% of the largest size. They agree on the order of the charges' volumes.", "series_in_HSE06": {"hydrostatic_pressure": {"volume_change_%": [-1.5, 0.0, 1.5], "pressure_GPa": [1.12, 0.0, -1.04], "band_gap_eV": [1.413, 1.285, 1.158], "charge_+1": {"change_in_formation_energy_meV": [93, 0, -88], "the_same_at_the_conduction_band_meV": [221, 0, -215], "mean_distance_from_Hf_to_its_4_nearest_As_Å": [2.572, 2.581, 2.59]}, "charge_0": {"change_in_formation_energy_meV": [86, 0, -83], "mean_distance_from_Hf_to_its_4_nearest_As_Å": [2.581, 2.591, 2.6]}, "(+1/0)_above_the_valence_band_eV": [1.279, 1.285, 1.29], "notes": ["At +1.5%, (+1/0) lies in the conduction band, so the charge 0 isn't stable in the gap there, though the supercell holds it."]}, "biaxial_strain_on_(0 0 1)_unless_another_is_named": {"strain_%": [-2.0, -1.0, 0.0, 1.0, 2.0], "stress_GPa": [-2.67, -1.29, 0.0, 1.2, 2.32], "volume_change_per_unit_strain": 1.15, "band_gap_eV": [1.392, 1.342, 1.285, 1.114, 0.947], "rise_of_the_valence_top_beyond_its_mean_slope_meV": [82, 39, 0, 72, 141], "what_spin–orbit_coupling_would_add_to_that_rise_meV": [1, 1, 0, -29, -48], "charge_+1": {"change_in_formation_energy_meV": [210, 106, 0, 0.0, -7], "the_same_at_the_conduction_band_meV": [317, 163, 0, -171, -345], "mean_distance_from_Hf_to_its_4_nearest_As_Å": [2.568, 2.575, 2.581, 2.588, 2.595]}, "charge_0": {"plane": ["(0 0 1)", "(0 0 1)", null, "(0 1 0)", "(0 1 0)"], "change_in_formation_energy_meV": [55, 31, 0, -94, -196], "mean_distance_from_Hf_to_its_4_nearest_As_Å": [2.577, 2.584, 2.591, 2.598, 2.606]}, "(+1/0)_above_the_valence_band_eV": [1.13, 1.21, 1.285, 1.191, 1.096], "notes": ["At +1% and +2%, (+1/0) lies in the conduction band, so the charge 0 isn't stable in the gap there, though the supercell holds it."]}, "uniaxial_stress_along_[1 1 0]_unless_another_is_named": {"strain_%": [-1.0, 0.0, 1.0], "stress_GPa": [-1.25, 0.0, 1.19], "volume_change_per_unit_strain": 0.56, "band_gap_eV": [1.27, 1.285, 1.2], "rise_of_the_valence_top_beyond_its_mean_slope_meV": [59, 0, 34], "what_spin–orbit_coupling_would_add_to_that_rise_meV": [-24, 0, -7], "charge_+1": {"change_in_formation_energy_meV": [91, 0, -2], "the_same_at_the_conduction_band_meV": [76, 0, -87], "mean_distance_from_Hf_to_its_4_nearest_As_Å": [2.578, 2.581, 2.585]}, "charge_0": {"direction": ["[1 1 0]", null, "[1 0 -1]"], "change_in_formation_energy_meV": [14, 0, -45], "mean_distance_from_Hf_to_its_4_nearest_As_Å": [2.587, 2.591, 2.594]}, "(+1/0)_above_the_valence_band_eV": [1.208, 1.285, 1.242], "notes": ["At +1%, (+1/0) lies in the conduction band, so the charge 0 isn't stable in the gap there, though the supercell holds it."]}}, "run_times": ["HSE06 relaxation and search for lower states of the perfect supercell, in the DFT code (256 atoms): 90 s on one H200.", "HSE06 relaxation and search for lower states, in the DFT code, 2 runs (256 atoms): 100 to 444 s each on one H100.", "HSE06 relaxations and searches for lower states under strain of the perfect supercell, in the DFT code, 5 runs (256 atoms): 169 to 315 s each on one H200.", "HSE06 relaxations and searches for lower states under strain, in the DFT code, 2 runs (256 atoms): 730 to 2,169 s each on one H100.", "DD-r²SCAN relaxation and search for lower states of the perfect supercell, in the DFT code (256 atoms): 122 s on one H200.", "DD-r²SCAN relaxation and search for lower states, in the DFT code, 2 runs (256 atoms): 130 to 550 s each on one H100.", "r²SCAN relaxation and search for lower states of the perfect supercell, in the DFT code (256 atoms): 281 s on 32 vCPUs (AMD EPYC).", "r²SCAN relaxation and search for lower states, in the DFT code, 2 runs (256 atoms): 658 to 3,624 s each on 32 vCPUs (AMD EPYC 9755)."]}